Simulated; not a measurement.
{"material": "Pnma TiSi(210) on I4₁/a HfGeO₄(001)", "family": "metals on semiconductors and insulators", "design": {"substrate": "HfGeO4", "film": "TiSi", "fit": 1}, "method": "One abrupt interface between two stoichiometric slabs in vacuum, at 0 K, with the film strained to the substrate. Indices are on the axes of each space group's standard setting. Each crystal was relaxed beforehand in r²SCAN+rVV10 in VASP. The learned potential PET-MAD ranked its faces and endings, and with D3 chose the arrangement, and but for magnetic metals and some other magnets set the film's thinning and inner displacements and each slab's far face, which DFT holds as they are. r²SCAN+rVV10 in our DFT code (PAW, 480 eV, dipole correction) relaxed up to 6 Å on each side of the interface, and the same atoms of each slab alone, for up to three pairs of endings. The values are those of the pair with the highest work of separation less the cost of its two cuts, which is the potential's less what the bare slabs gain in DFT. Band edges are those of the unstrained bulk crystals in HSE06, plus any spin–orbit shift from r²SCAN in VASP, lined up by the atoms' potentials in each slab's middle, and followed to the interface along any field there.", "check_against_measurements": {"summary": "The barriers were compared with published measurements on 249 pairs, whatever face was measured and with a pair's two barriers related by its measured gap, and were 0.45 eV off for electrons and 0.53 for holes (root mean square), with the largest misses on wide gaps. Their differences between two substrates under one metal beat predicting none, though for electrons only narrowly without the gaps of over 5 eV, but those between two metals on one substrate didn't: they were 0.44 eV off against 0.38, though 70% of those measured at 0.2 eV or more had the right sign. The works were compared with those of 62 pairs, mostly from liquid drops on ceramics or glass and then raised by 28% (the median by which the solid metals' calculated surface energies exceed their liquids' measured surface tensions), and were 0.76 J/m² too high on average, most of all on nitrides, SiC and diamond, and their differences were worse than predicting none (1.04 against 0.54 J/m²). The dipole is unchecked. Where two metals' barriers were calculated to differ by 0.65 eV or more, the measured difference was typically a third of that, so a ranking of metals is the calculation's, and may not hold in real contacts. The 25 electron barriers that were calculated at 0.6 eV or less, with 1.5 eV or more for holes, were 0.5 eV too low on average. About a fifth of the library was added after this comparison: most of its magnets, ordered alloys and semimetals, every crystal of over 24 atoms, and those with Pr, Nd or a noble gas. Eleven electron barriers with those metals, seven of them Cr's, were then 0.77 eV off, or 0.43 without Cr on BN, which was 2.2 eV too low. Three more were stopped unfinished.", "properties": {"electron barrier": {"bar": "missed, with an error in a change of substrate of 0.63 eV, against a bar of 0.40 and 1.31 for predicting no change", "least_change_taken_as_resolved": "0.65 eV"}, "hole barrier": {"bar": "missed, with an error in a change of substrate of 0.80 eV, against a bar of 0.40 and 1.71 for predicting no change", "least_change_taken_as_resolved": "0.8 eV"}}, "failed": {"a barrier's change between two metals on one substrate": "an error of 0.44 eV, against a bar of 0.40 and 0.38 for predicting no change", "work of separation": "an error in a change of 1.04 J/m², against a bar of 0.45 and 0.54 for predicting no change"}}, "known_limit": "Against measurements of liquid metals on crystals with a gap, this method's works of separation did worse than predicting no change. They are those of ideal, clean faces, and can be many times the measured ones, above all on diamond, SiC and nitrides. Our DFT code often warns that a k-mesh, which is shifted off Γ, lacks the crystal's symmetry. For 107 bulk crystals with that warning, the HSE06 gaps were within 0.1 eV of VASP's. Its effect on the slabs is untested.", "warnings": ["Nothing tests how far the two crystals would react in time, or whether this interface could be grown. Other faces, endings or oxygen contents can give very different values."], "substrate": {"formula": "HfGeO4", "space_group": "I4_1/a", "lattice_lengths_A": [4.846, 4.846, 10.453], "face": "(001)", "cells_in_the_ending": 1, "outer_planes_before_relaxing": "O₂, HfGe at 0.9 Å, O₂ at 1.7 Å, O₂ at 2.6 Å", "on_the_relaxed_bare_face": "each element's outermost atom lies at a depth of 0.0 Å for O, 0.7 Å for Ge and 1.0 Å for Hf", "hse06_gap_eV": 6.24, "r2scan_rvv10_gap_without_spin_orbit_coupling_eV": 5.04, "spin_orbit_coupling_included": true, "bare_ionisation_energy_eV": 8.93, "bare_electron_affinity_eV": 2.69}, "film": {"formula": "TiSi", "space_group": "Pnma", "lattice_lengths_A": [6.5, 3.627, 4.988], "face": "(210)", "cells_in_the_ending": 1, "outer_planes_before_relaxing": "Ti₂Si₂, Ti₂Si₂ at 0.7 Å, Ti₂Si₂ at 2.5 Å", "on_the_relaxed_bare_face": "each element's outermost atom lies at a depth of 0.0 Å for Si and 0.4 Å for Ti", "note": "The lattice lengths are the unstrained crystal's, and the bare levels the strained film's.", "bare_work_function_eV": 4.45}, "fit": "1 cell of TiSi(210) on 2 of HfGeO₄(001), with [001] along [100], in 47.0 Å² and 124 atoms; the film is strained by −0.5% and −2.9% in the plane and +0.9% along its normal", "values": {"electron_barrier_eV": 1.49, "hole_barrier_eV": 4.76, "work_of_separation_J_per_m2": 1.26, "shortest_distance_across_A": 2.01, "interface_dipole_eV": 0.27}, "standard_errors": {}, "definitions": {"electron_barrier_eV": "The substrate's conduction edge less the Fermi level.", "hole_barrier_eV": "The Fermi level less the substrate's valence edge.", "work_of_separation_J_per_m2": "The energy to part the interface into two relaxed slabs, with the film still strained.", "shortest_distance_across_A": "The shortest distance between an atom of the substrate and one of the film.", "interface_dipole_eV": "How far joining raises the film's levels against the substrate's, from where a common vacuum level puts them."}, "search": ["the learned potential PET-MAD, with D3's dispersion, relaxed 32 placings, and has a work of separation of 1.67 J/m² for this one", "HfGeO₄ ends, before relaxing and in one cell of its face, in O₂, HfGe at 0.9 Å, O₂ at 1.7 Å, O₂ at 2.6 Å", "TiSi ends, before relaxing and in one cell of its face, in Ti₂Si₂, Ti₂Si₂ at 0.7 Å, Ti₂Si₂ at 2.5 Å"], "other_endings": [], "bonding": "shortest distance across 2.01 Å (Ti–O, the film's atom first); contacts within 1.17 times their covalent radii and 0.7 Å of both atoms' shortest: Ti–O 8.5 per nm² at 2.01–2.37 Å, Si–Hf 4.3 per nm² at 2.83–3.08 Å", "structure": {"cell_A": [[4.846, 0.0, 0.0], [0.0, 9.691, 0.0], [0.0, 0.0, 43.2]], "symbols": "O O Hf Ge O O O O Hf Ge O O O O Hf Ge O O O O Hf Ge O O O O Hf Ge O O O O Hf Ge O O O O Hf Ge O O O O Hf Ge O O O O Hf Ge O O O O Hf Ge O O O O Hf Ge O O O O Hf Ge O O O O Hf Ge O O O O Hf Ge O O Si Si Ti Ti Ti Ti Si Si Si Si Ti Ti Ti Ti Si Si Si Si Ti Ti Ti Ti Si Si Si Si Ti Ti Ti Ti Si Si Si Si Ti Ti Ti Ti Si Si", "substrate_atoms": 84, "positions_from_the_learned_potential_A": [[3.8, 3.6, 6.68], [1.05, 1.24, 6.68], [2.42, 2.42, 7.66], [0.0, 9.69, 7.4], [3.6, 0.88, 8.35], [1.24, 3.97, 8.35], [1.32, 1.58, 9.37], [3.52, 3.27, 9.37], [2.42, 9.69, 10.18], [4.85, 2.42, 10.19], [0.84, 3.73, 11.04], [4.0, 1.12, 11.04], [1.58, 1.12, 11.95], [3.26, 3.72, 11.95], [0.0, 0.0, 12.82], [2.42, 2.42, 12.82], [1.12, 3.26, 13.68], [3.72, 1.58, 13.68], [3.72, 4.01, 14.57], [1.12, 0.84, 14.57], [0.0, 2.42, 15.43], [2.42, 0.0, 15.43], [3.26, 1.3, 16.29], [1.58, 3.54, 16.29], [4.01, 3.54, 17.18], [0.84, 1.3, 17.18], [2.42, 2.42, 18.04], [0.0, 0.0, 18.04], [3.56, 0.84, 18.93], [1.28, 4.0, 18.95], [1.33, 1.59, 19.85], [3.54, 3.27, 19.82], [2.43, 0.0, 20.64], [0.0, 2.43, 20.65], [0.87, 3.67, 21.6], [4.01, 1.12, 21.51], [1.61, 1.1, 22.59], [3.31, 3.75, 22.41], [4.82, 9.68, 23.24], [2.47, 2.47, 23.31], [1.42, 3.49, 24.27], [3.91, 1.69, 24.05], [3.8, 8.45, 6.68], [1.05, 6.09, 6.68], [2.42, 7.27, 7.66], [0.0, 4.84, 7.4], [3.6, 5.72, 8.35], [1.24, 8.81, 8.35], [1.32, 6.42, 9.37], [3.52, 8.11, 9.37], [2.42, 4.84, 10.18], [4.85, 7.27, 10.19], [0.84, 8.58, 11.04], [4.0, 5.96, 11.04], [1.58, 5.97, 11.95], [3.26, 8.57, 11.95], [0.0, 4.85, 12.82], [2.42, 7.27, 12.82], [1.12, 8.11, 13.68], [3.72, 6.43, 13.68], [3.72, 8.85, 14.57], [1.12, 5.68, 14.57], [0.0, 7.27, 15.43], [2.42, 4.85, 15.43], [3.26, 6.15, 16.29], [1.58, 8.39, 16.29], [4.01, 8.39, 17.18], [0.84, 6.15, 17.18], [2.42, 7.27, 18.04], [0.0, 4.85, 18.04], [3.56, 5.69, 18.94], [1.29, 8.86, 18.94], [1.32, 6.43, 19.83], [3.53, 8.11, 19.83], [2.42, 4.84, 20.65], [4.84, 7.26, 20.64], [0.85, 8.54, 21.55], [3.98, 5.99, 21.54], [1.51, 5.97, 22.46], [3.24, 8.6, 22.46], [4.83, 4.83, 23.26], [2.3, 7.33, 23.25], [1.02, 8.14, 24.16], [3.52, 6.35, 24.1], [1.84, 1.9, 36.52], [0.87, 6.75, 36.52], [0.75, 9.23, 36.08], [1.96, 4.38, 36.08], [4.35, 2.45, 35.61], [3.21, 7.3, 35.61], [3.22, 0.17, 35.74], [4.33, 5.01, 35.74], [1.9, 8.94, 33.9], [0.8, 4.1, 33.9], [0.79, 6.63, 33.82], [1.92, 1.79, 33.82], [4.37, 9.54, 33.27], [3.18, 4.7, 33.27], [3.3, 7.23, 33.1], [4.25, 2.38, 33.1], [1.86, 6.31, 31.49], [0.85, 1.46, 31.49], [0.78, 4.0, 31.35], [1.93, 8.84, 31.35], [4.35, 6.89, 30.82], [3.2, 2.05, 30.82], [3.27, 4.59, 30.72], [4.29, 9.44, 30.7], [1.85, 3.67, 29.06], [0.86, 8.53, 29.02], [0.75, 1.36, 28.92], [1.96, 6.21, 28.94], [4.35, 4.27, 28.46], [3.21, 9.12, 28.41], [3.21, 1.96, 28.26], [4.32, 6.81, 28.28], [1.83, 0.96, 26.5], [0.86, 5.82, 26.57], [0.81, 8.35, 26.36], [1.83, 3.5, 26.45], [4.29, 1.59, 26.02], [3.24, 6.41, 26.04], [3.3, 8.93, 25.86], [4.19, 4.09, 25.96]], "relaxed_positions_A": [[3.8, 3.6, 6.68], [1.05, 1.24, 6.68], [2.42, 2.42, 7.66], [0.0, 9.69, 7.4], [3.6, 0.88, 8.35], [1.24, 3.97, 8.35], [1.32, 1.58, 9.37], [3.52, 3.27, 9.37], [2.42, 9.69, 10.18], [4.85, 2.42, 10.19], [0.84, 3.73, 11.04], [4.0, 1.12, 11.04], [1.58, 1.12, 11.95], [3.26, 3.72, 11.95], [0.0, 0.0, 12.82], [2.42, 2.42, 12.82], [1.12, 3.26, 13.68], [3.72, 1.58, 13.68], [3.72, 4.01, 14.57], [1.12, 0.84, 14.57], [0.0, 2.42, 15.43], [2.42, 0.0, 15.43], [3.26, 1.3, 16.29], [1.58, 3.54, 16.29], [4.01, 3.54, 17.18], [0.84, 1.3, 17.18], [2.42, 2.42, 18.04], [0.0, 0.0, 18.04], [3.54, 0.84, 18.89], [1.29, 4.0, 18.91], [1.31, 1.58, 19.83], [3.55, 3.27, 19.8], [2.42, -0.0, 20.66], [-0.0, 2.43, 20.67], [0.88, 3.68, 21.56], [4.01, 1.11, 21.49], [1.61, 1.1, 22.57], [3.33, 3.72, 22.4], [4.81, 9.66, 23.26], [2.48, 2.45, 23.33], [1.4, 3.47, 24.23], [3.91, 1.66, 24.04], [3.8, 8.45, 6.68], [1.05, 6.09, 6.68], [2.42, 7.27, 7.66], [0.0, 4.84, 7.4], [3.6, 5.72, 8.35], [1.24, 8.81, 8.35], [1.32, 6.42, 9.37], [3.52, 8.11, 9.37], [2.42, 4.84, 10.18], [4.85, 7.27, 10.19], [0.84, 8.58, 11.04], [4.0, 5.96, 11.04], [1.58, 5.97, 11.95], [3.26, 8.57, 11.95], [0.0, 4.85, 12.82], [2.42, 7.27, 12.82], [1.12, 8.11, 13.68], [3.72, 6.43, 13.68], [3.72, 8.85, 14.57], [1.12, 5.68, 14.57], [0.0, 7.27, 15.43], [2.42, 4.85, 15.43], [3.26, 6.15, 16.29], [1.58, 8.39, 16.29], [4.01, 8.39, 17.18], [0.84, 6.15, 17.18], [2.42, 7.27, 18.04], [0.0, 4.85, 18.04], [3.54, 5.68, 18.9], [1.3, 8.86, 18.9], [1.3, 6.43, 19.8], [3.55, 8.11, 19.8], [2.42, 4.85, 20.67], [4.84, 7.26, 20.66], [0.84, 8.55, 21.51], [3.97, 5.97, 21.5], [1.5, 5.98, 22.45], [3.25, 8.57, 22.43], [4.84, 4.81, 23.28], [2.32, 7.32, 23.29], [1.0, 8.13, 24.13], [3.54, 6.31, 24.07], [1.89, 1.92, 36.58], [0.91, 6.77, 36.57], [0.79, 9.25, 36.14], [2.0, 4.4, 36.14], [4.39, 2.47, 35.66], [3.25, 7.32, 35.66], [3.26, 0.18, 35.8], [4.38, 5.03, 35.79], [1.95, 8.96, 33.95], [0.85, 4.11, 33.95], [0.83, 6.65, 33.88], [1.96, 1.81, 33.88], [4.42, 9.56, 33.33], [3.22, 4.71, 33.33], [3.35, 7.24, 33.16], [4.3, 2.4, 33.16], [1.9, 6.32, 31.55], [0.9, 1.48, 31.55], [0.82, 4.01, 31.41], [1.98, 8.86, 31.41], [4.4, 6.91, 30.88], [3.24, 2.07, 30.88], [3.32, 4.6, 30.76], [4.33, 9.45, 30.74], [1.89, 3.65, 29.12], [0.91, 8.51, 29.08], [0.79, 1.34, 28.95], [2.0, 6.2, 28.98], [4.39, 4.25, 28.47], [3.25, 9.09, 28.43], [3.26, 1.94, 28.31], [4.37, 6.79, 28.31], [1.88, 0.95, 26.52], [0.89, 5.8, 26.59], [0.84, 8.33, 26.41], [1.88, 3.48, 26.55], [4.35, 1.59, 26.04], [3.26, 6.39, 26.06], [3.34, 8.92, 25.85], [4.23, 4.08, 25.95]], "largest_force_eV_per_A": 0.021}, "run_times": ["structure search with the learned potential PET-MAD and D3 (124 atoms): 348 s on 16 vCPUs (AMD EPYC).", "r²SCAN+rVV10 potentials and edges of a bulk crystal in our DFT code (12 atoms): 6 s on 16 vCPUs (AMD EPYC).", "HSE06 band edges of a bulk crystal in our DFT code (12 atoms): 11 s on 16 vCPUs (AMD EPYC).", "r²SCAN+rVV10 relaxation of a slab in our DFT code, 3 runs (40 to 124 atoms): 26 to 330 s each on 16 vCPUs (AMD EPYC, Intel Xeon).", "r²SCAN+rVV10 single point of a slab in our DFT code, 3 runs (40 to 124 atoms): 22 to 246 s each on 16 vCPUs (AMD EPYC)."]}